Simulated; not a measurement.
{"formula": "KI2", "space_group": "C2/m", "property": "Bader charges", "method": {"name": "r²SCAN+rVV10, with Bader's analysis of the density", "program": "our DFT code", "known_error": "In our tests on over 100 crystals, our DFT code's and VASP's mean charges of an element differed by 0.01 e in the median, and by about 0.3 e at most, in perchlorates, where our DFT code's match a calculation with all the electrons."}, "notes": ["Sites are numbered by element in the order of the structure's list, and are given only where an element's atoms differ by 0.05 e or more.", "A Bader charge is not an oxidation state: in a salt it's usually smaller, and in an alloy it also counts how the atoms share the space.", "Our own script averages the atoms' charges, and gives any maximum of the density on a bond between two like atoms of a non-metal or metalloid to those atoms.", "The values leave out spin–orbit coupling.", "The remaining notes are on the crystal's structure and ground state.", "The gap of a halide in r²SCAN+rVV10 is typically 25 to 35% too narrow, by our tests.", "With spin–orbit coupling a gap in r²SCAN+rVV10 is usually too narrow, so it needn't be nearer the real one than the gap without."], "values": {"mean_charges_e": {"K": 0.83, "I": -0.42}, "charges_of_unlike_sites_e": {"I1": -0.67, "I2": -0.16}, "mean_basin_volumes_Å3": {"K": 22.4, "I": 53.0}}, "structure": {"cell": {"a": 23.361, "b": 4.81, "c": 4.922, "beta": 96.03}, "sites": [["K", "4i", 0.1599, 0, 0.1888], ["I", "4i", 0.3138, 0, 0.304], ["I", "4i", 0.4458, 0, 0.103]], "relaxed_in": "r²SCAN+rVV10", "starting_structure": "a guess, made by putting other elements into another crystal's structure, and relaxing or resizing it with learned potentials"}, "ground_state": {"method": "r²SCAN+rVV10", "program": "our DFT code", "energy_above_hull_meV_per_atom": 27, "magnetic_order": "none"}, "notes_on_the_results": {"notes": ["The basins leave out 7% of the cell, where the density is under 0.001 electrons per bohr³."]}, "run_times": {"this_property": ["Our DFT code, r²SCAN+rVV10 single point with Bader charges (6 atoms, 160 k-points): 14 s on 4 vCPUs (AMD EPYC)."]}}